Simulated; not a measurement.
{"series": "Wet etching by F⁻ with NH₄⁺, with 3 further water molecules: Si(NH₂)₃ bound to SiH₃ through a bridge", "what_changes": "the bridge", "about": "These values are gathered from the members' own records, and the series may have further members that aren't given here. A pair of members is compared in the methods that have both. The methods disagree on it if two put it in opposite orders, each by more than any stated margin, and it's otherwise too close to tell if one is within that margin. Signs are counted likewise. A percentage is null where the mean size is within the margin. Agreement between methods doesn't show that they're right.", "quantities": [{"quantity": "the free-energy barrier at 25 °C, in kJ/mol, as the largest rise from the separate reactants, their complex or an intermediate", "methods_and_checks": ["Each cluster is a free molecule, whose name gives the bond that breaks after a dash, or as atoms 1 and 2 of its SMILES, and one step's rate isn't a film's etch rate. The functionals' values are def2-TZVPD single points by PySCF 2.15.1, in SMD water unless another continuum is named, on B3LYP-D4's structures, which a learned potential proposed, and with B3LYP-D4's vibrations. Any CCSD(T) is Psi4 1.11's DLPNO, with MP2's correction to the basis limit and ωB97M-V's solvation. The separate reactants are the cluster alone, and the etchant with its waters, each at 1 mol/L but for water, which is pure. Every method's barrier is along the path whose top is the lowest found by ωB97M-V, though it may start from a minimum beside that path, and every method's highest free energy is on that same path, which needn't be the lowest by the other methods. These calculations missed their check against measurements. ωB97M-V's barriers are 13 kJ/mol (17%) off on average for molecules in water, and order 49 of 53 clearly different pairs rightly, but its differences are about as far off as the measured ones are large. Against films' etch rates it's 27 kJ/mol (30%) off for Si, Ge and their compounds, and 44 (54%) too low for metals' oxides. It orders only 24 of 35 clear pairs of films rightly, and wrongly makes nitride faster than silica in dilute HF, and Ge slower than Si in H₂O₂.", "The etchant's parts start together, and the cost of bringing them together from a dilute bath is left out."]}, {"quantity": "the path's highest free energy above the separate reactants at 25 °C, in kJ/mol", "methods_and_checks": ["Each cluster is a free molecule, whose name gives the bond that breaks after a dash, or as atoms 1 and 2 of its SMILES, and one step's rate isn't a film's etch rate. The functionals' values are def2-TZVPD single points by PySCF 2.15.1, in SMD water unless another continuum is named, on B3LYP-D4's structures, which a learned potential proposed, and with B3LYP-D4's vibrations. Any CCSD(T) is Psi4 1.11's DLPNO, with MP2's correction to the basis limit and ωB97M-V's solvation. The separate reactants are the cluster alone, and the etchant with its waters, each at 1 mol/L but for water, which is pure. Every method's barrier is along the path whose top is the lowest found by ωB97M-V, though it may start from a minimum beside that path, and every method's highest free energy is on that same path, which needn't be the lowest by the other methods. These calculations missed their check against measurements. ωB97M-V's barriers are 13 kJ/mol (17%) off on average for molecules in water, and order 49 of 53 clearly different pairs rightly, but its differences are about as far off as the measured ones are large. Against films' etch rates it's 27 kJ/mol (30%) off for Si, Ge and their compounds, and 44 (54%) too low for metals' oxides. It orders only 24 of 35 clear pairs of films rightly, and wrongly makes nitride faster than silica in dilute HF, and Ge slower than Si in H₂O₂.", "The etchant's parts start together, and the cost of bringing them together from a dilute bath is left out."], "members": [{"member": "Si(NH₂)₃–OSiH₃", "ωB97M-V": 67.1, "PBE0-D3(BJ)": 64.2, "r²SCAN-D4": 63.6, "LC-ωPBE-D3(BJ)": 67.6, "ωB97M-V in C-PCM": 71.2}, {"member": "Si(NH₂)₃–NHSiH₃", "ωB97M-V": 68.6, "PBE0-D3(BJ)": 61.0, "r²SCAN-D4": 58.1, "LC-ωPBE-D3(BJ)": 71.9, "ωB97M-V in C-PCM": 66.1}, {"member": "Si(NH₂)₃–N(SiH₃)₂", "ωB97M-V": 68.2, "PBE0-D3(BJ)": 64.1, "r²SCAN-D4": 64.6, "LC-ωPBE-D3(BJ)": 71.7, "ωB97M-V in C-PCM": 69.1}], "agreement": {"margin": 4.0, "all methods": {"on_each_member's_sign": {"agree": 3, "disagree": 0}, "on_each_pair's_order": {"agree": 0, "disagree": 1, "too_close_to_tell": 2}}, "PBE0-D3(BJ) against ωB97M-V": {"on_each_member's_sign": {"agree": 3, "disagree": 0}, "on_each_pair's_order": {"agree": 0, "disagree": 0, "too_close_to_tell": 3}, "mean_difference": -4.87, "mean_absolute_difference_as_percent_of_the_mean_size": 7.2, "mean_absolute_difference_in_changes_between_members_as_percent_of_their_mean_size": null}, "r²SCAN-D4 against ωB97M-V": {"on_each_member's_sign": {"agree": 3, "disagree": 0}, "on_each_pair's_order": {"agree": 0, "disagree": 0, "too_close_to_tell": 3}, "mean_difference": -5.87, "mean_absolute_difference_as_percent_of_the_mean_size": 8.6, "mean_absolute_difference_in_changes_between_members_as_percent_of_their_mean_size": null}, "LC-ωPBE-D3(BJ) against ωB97M-V": {"on_each_member's_sign": {"agree": 3, "disagree": 0}, "on_each_pair's_order": {"agree": 0, "disagree": 0, "too_close_to_tell": 3}, "mean_difference": 2.43, "mean_absolute_difference_as_percent_of_the_mean_size": 3.6, "mean_absolute_difference_in_changes_between_members_as_percent_of_their_mean_size": null}, "ωB97M-V in C-PCM against ωB97M-V": {"on_each_member's_sign": {"agree": 3, "disagree": 0}, "on_each_pair's_order": {"agree": 0, "disagree": 0, "too_close_to_tell": 3}, "mean_difference": 0.833, "mean_absolute_difference_as_percent_of_the_mean_size": 3.7, "mean_absolute_difference_in_changes_between_members_as_percent_of_their_mean_size": null}}}]}